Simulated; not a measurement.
{"material": "I4/mcm Ta₂B(001) on Fm-3m NiO(100)", "family": "metals on semiconductors and insulators", "design": {"substrate": "NiO", "film": "Ta2B", "fit": 1}, "method": "One abrupt interface between two stoichiometric slabs in vacuum, at 0 K, with the film strained to the substrate. Indices are on the axes of each space group's standard setting. Each crystal was relaxed beforehand in r²SCAN+rVV10 in VASP. The learned potential PET-MAD ranked its faces and endings, and with D3 chose the arrangement, and but for magnetic metals and some other magnets set the film's thinning and inner displacements and each slab's far face, which DFT holds as they are. r²SCAN+rVV10 in our DFT code (PAW, 480 eV, dipole correction) relaxed up to 6 Å on each side of the interface, and the same atoms of each slab alone, for up to three pairs of endings. The values are those of the pair with the highest work of separation less the cost of its two cuts, which is the potential's less what the bare slabs gain in DFT. Band edges are those of the unstrained bulk crystals in HSE06, plus any spin–orbit shift from r²SCAN in VASP, lined up by the atoms' potentials in each slab's middle, and followed to the interface along any field there.", "check_against_measurements": {"summary": "The barriers were compared with published measurements on 249 pairs, whatever face was measured and with a pair's two barriers related by its measured gap, and were 0.45 eV off for electrons and 0.53 for holes (root mean square), with the largest misses on wide gaps. Their differences between two substrates under one metal beat predicting none, though for electrons only narrowly without the gaps of over 5 eV, but those between two metals on one substrate didn't: they were 0.44 eV off against 0.38, though 70% of those measured at 0.2 eV or more had the right sign. The works were compared with those of 62 pairs, mostly from liquid drops on ceramics or glass and then raised by 28% (the median by which the solid metals' calculated surface energies exceed their liquids' measured surface tensions), and were 0.76 J/m² too high on average, most of all on nitrides, SiC and diamond, and their differences were worse than predicting none (1.04 against 0.54 J/m²). The dipole is unchecked. Where two metals' barriers were calculated to differ by 0.65 eV or more, the measured difference was typically a third of that, so a ranking of metals is the calculation's, and may not hold in real contacts. The 25 electron barriers that were calculated at 0.6 eV or less, with 1.5 eV or more for holes, were 0.5 eV too low on average. About a fifth of the library was added after this comparison: most of its magnets, ordered alloys and semimetals, every crystal of over 24 atoms, and those with Pr, Nd or a noble gas. Eleven electron barriers with those metals, seven of them Cr's, were then 0.77 eV off, or 0.43 without Cr on BN, which was 2.2 eV too low. Three more were stopped unfinished.", "properties": {"electron barrier": {"bar": "missed, with an error in a change of substrate of 0.63 eV, against a bar of 0.40 and 1.31 for predicting no change", "least_change_taken_as_resolved": "0.65 eV"}, "hole barrier": {"bar": "missed, with an error in a change of substrate of 0.80 eV, against a bar of 0.40 and 1.71 for predicting no change", "least_change_taken_as_resolved": "0.8 eV"}}, "failed": {"a barrier's change between two metals on one substrate": "an error of 0.44 eV, against a bar of 0.40 and 0.38 for predicting no change", "work of separation": "an error in a change of 1.04 J/m², against a bar of 0.45 and 0.54 for predicting no change"}}, "known_limit": "Against measurements of liquid metals on crystals with a gap, this method's works of separation did worse than predicting no change. They are those of ideal, clean faces, and can be many times the measured ones, above all on diamond, SiC and nitrides. Our DFT code often warns that a k-mesh, which is shifted off Γ, lacks the crystal's symmetry. For 107 bulk crystals with that warning, the HSE06 gaps were within 0.1 eV of VASP's. Its effect on the slabs is untested.", "warnings": ["HSE06 can miss a magnet's gap by over 1 eV. It makes those of iron(III)'s and chromium(III)'s oxides too wide, and those of manganese(II)'s compounds too narrow.", "Nothing tests how far the two crystals would react in time, or whether this interface could be grown. Other faces, endings or oxygen contents can give very different values."], "substrate": {"formula": "NiO", "space_group": "Fm-3m", "lattice_lengths_A": [4.149, 4.149, 4.149], "face": "(100)", "cells_in_the_ending": 1, "outer_planes_before_relaxing": "Ni₂O₂, Ni₂O₂ at 2.1 Å", "on_the_relaxed_bare_face": "each element's outermost atom lies at a depth of 0.0 Å for O and 0.0 Å for Ni", "space_group_note": "The group is that without the spins. The cell was relaxed in a magnetic order of lower symmetry.", "hse06_gap_eV": 4.63, "r2scan_rvv10_gap_without_spin_orbit_coupling_eV": 2.4, "spin_orbit_coupling_included": false, "bare_ionisation_energy_eV": 6.06, "bare_electron_affinity_eV": 1.43}, "film": {"formula": "Ta2B", "space_group": "I4/mcm", "lattice_lengths_A": [5.768, 5.768, 4.861], "face": "(001)", "cells_in_the_ending": 1, "outer_planes_before_relaxing": "Ta₄, B₂ at 1.2 Å, Ta₄ at 2.4 Å", "on_the_relaxed_bare_face": "each element's outermost atom lies at a depth of 0.0 Å for Ta and 1.1 Å for B", "note": "The lattice lengths are the unstrained crystal's, and the bare levels the strained film's.", "bare_work_function_eV": 4.94}, "fit": "1 cell of Ta₂B(001) on 2 of NiO(100), with [100] along [01-1], in 34.4 Å² and 102 atoms; the film is strained by +1.8% and +1.6% in the plane and −1.3% along its normal", "values": {"electron_barrier_eV": 1.96, "hole_barrier_eV": 2.66, "work_of_separation_J_per_m2": 3.86, "shortest_distance_across_A": 2.11, "interface_dipole_eV": 1.54}, "standard_errors": {}, "definitions": {"electron_barrier_eV": "The substrate's conduction edge less the Fermi level.", "hole_barrier_eV": "The Fermi level less the substrate's valence edge.", "work_of_separation_J_per_m2": "The energy to part the interface into two relaxed slabs, with the film still strained.", "shortest_distance_across_A": "The shortest distance between an atom of the substrate and one of the film.", "interface_dipole_eV": "How far joining raises the film's levels against the substrate's, from where a common vacuum level puts them."}, "search": ["the learned potential PET-MAD, with D3's dispersion, relaxed 30 placings of 3 pairs of endings, and has a work of separation of 1.73 J/m² for this one", "NiO ends, before relaxing and in one cell of its face, in Ni₂O₂, Ni₂O₂ at 2.1 Å", "Ta₂B ends, before relaxing and in one cell of its face, in Ta₄, B₂ at 1.2 Å, Ta₄ at 2.4 Å", "the potential has no spin, and was given Mg in place of Ni"], "other_endings": ["in the same DFT with Ta₂B ending in B, Ta₄ at 1.2 Å, B₂ at 2.4 Å (the cut goes through a plane of B₂, and leaves it partly filled, with B), which ranks 0.87 J/m² behind: electron barrier 1.82 eV, hole barrier 2.80 eV, dipole +1.94 eV and work of separation 3.03 J/m², with a bare work function of 5.20 eV for Ta₂B and B–Ni nearest across (its joined cell's furthest atom, of B, moved 0.91 Å)", "in the same DFT with Ta₂B ending in B₂, Ta₄ at 1.2 Å, B₂ at 2.4 Å, which ranks 1.82 J/m² behind: electron barrier 2.45 eV, hole barrier 2.17 eV, dipole +1.58 eV and work of separation 2.08 J/m², with a bare work function of 5.47 eV for Ta₂B and B–Ni nearest across (its joined cell's furthest atom, of B, moved 0.76 Å)"], "bonding": "shortest distance across 2.11 Å (Ta–O, the film's atom first); contacts within 1.17 times their covalent radii and 0.7 Å of both atoms' shortest: Ta–O 11.6 per nm² at 2.11 Å, Ta–Ni 11.6 per nm² at 2.62–2.63 Å", "magnetism": ["bulk NiO is antiferromagnetic, with 1.6 µB on Ni, which came lowest from 3 collinear starts in VASP's r²SCAN before it was relaxed, by 170 meV for each magnetic atom; longer and non-collinear orders weren't tried, and the real crystal's may differ", "in our DFT code's spheres, which differ from VASP's, its magnetic atoms nearest the interface have 1.0 µB on Ni, against 1.6 µB on Ni at the bare face; inside the slab they have 1.6 µB on Ni", "NiO's cells are counted as magnetic ones, and its slab's moments needn't cancel", "with spins started as in the bulk, the joined cell has 0.0 µB, and its parts 0.0"], "moments_of_the_structures_atoms_bohr_magnetons": [1.56, 0.06, -1.56, -0.06, 1.58, -0.03, -1.58, 0.03, 1.56, -0.0, -1.56, 0.0, 1.57, -0.0, -1.57, 0.0, 1.57, 0.0, -1.57, -0.0, 1.57, 0.0, -1.57, 0.0, 1.57, 0.01, -1.57, -0.01, 1.58, -0.05, -1.58, 0.02, 0.99, 0.0, -1.04, -0.0, 1.56, 0.06, -1.56, -0.06, 1.58, -0.03, -1.58, 0.03, 1.56, -0.0, -1.56, 0.0, 1.57, -0.0, -1.57, 0.0, 1.57, 0.0, -1.57, -0.0, 1.57, -0.0, -1.57, -0.0, 1.57, 0.01, -1.57, -0.01, 1.58, -0.02, -1.58, 0.05, 1.04, -0.06, -0.99, 0.06, -0.0, 0.0, -0.0, -0.0, 0.0, 0.0, 0.0, -0.0, -0.0, -0.0, 0.0, 0.0, -0.0, 0.0, -0.0, -0.0, 0.0, 0.0, -0.0, 0.0, -0.0, -0.0, 0.0, 0.0, -0.01, 0.01, 0.0, -0.0, 0.0, -0.0], "structure": {"cell_A": [[0.0, 5.862, 0.0], [-5.873, 0.0, 0.0], [0.0, 0.0, 43.2]], "symbols": "Ni O Ni O Ni O Ni O Ni O Ni O Ni O Ni O Ni O Ni O Ni O Ni O Ni O Ni O Ni O Ni O Ni O Ni O Ni O Ni O Ni O Ni O Ni O Ni O Ni O Ni O Ni O Ni O Ni O Ni O Ni O Ni O Ni O Ni O Ni O Ni O B B Ta Ta Ta Ta B B Ta Ta Ta Ta B B Ta Ta Ta Ta B B Ta Ta Ta Ta B B Ta Ta Ta Ta", "substrate_atoms": 72, "positions_from_the_learned_potential_A": [[-2.94, 5.84, 6.91], [-1.47, 1.44, 6.9], [-2.94, 2.91, 6.92], [-1.47, 4.37, 6.9], [-1.47, 1.44, 9.01], [-2.94, 2.91, 9.03], [-1.47, 4.37, 9.01], [-2.94, 5.84, 9.03], [-2.94, 2.91, 11.11], [-1.47, 4.37, 11.13], [-2.94, 5.84, 11.11], [-1.47, 1.44, 11.13], [-1.47, 4.37, 13.22], [-2.94, 5.84, 13.22], [-1.47, 1.44, 13.22], [-2.94, 2.91, 13.22], [-2.94, 5.84, 15.3], [-1.47, 1.45, 15.3], [-2.94, 2.91, 15.3], [-1.47, 4.38, 15.3], [-1.47, 1.45, 17.37], [-2.94, 2.92, 17.37], [-1.47, 4.38, 17.37], [-2.94, 5.85, 17.37], [-2.94, 2.92, 19.47], [-1.47, 4.38, 19.47], [-2.94, 5.85, 19.48], [-1.47, 1.45, 19.47], [-1.45, 4.38, 21.57], [-2.93, 5.85, 21.59], [-1.47, 1.46, 21.57], [-2.93, 2.92, 21.56], [-2.93, 5.84, 23.74], [-1.53, 1.53, 23.67], [-2.93, 2.92, 23.65], [-1.38, 4.44, 23.67], [-0.0, 5.84, 6.91], [-4.41, 1.44, 6.9], [-0.0, 2.91, 6.92], [-4.41, 4.37, 6.9], [-4.41, 1.44, 9.01], [-0.0, 2.91, 9.03], [-4.41, 4.37, 9.01], [-0.0, 5.84, 9.03], [-0.0, 2.91, 11.11], [-4.41, 4.37, 11.13], [-0.0, 5.84, 11.11], [-4.41, 1.44, 11.13], [-4.4, 4.37, 13.22], [-5.87, 5.84, 13.22], [-4.4, 1.44, 13.22], [-5.87, 2.91, 13.22], [-5.87, 5.84, 15.3], [-4.4, 1.45, 15.3], [-5.87, 2.91, 15.3], [-4.4, 4.38, 15.3], [-4.4, 1.45, 17.37], [-5.87, 2.92, 17.37], [-4.4, 4.38, 17.37], [-5.87, 5.85, 17.37], [-5.87, 2.92, 19.48], [-4.4, 4.38, 19.47], [-5.87, 5.85, 19.47], [-4.4, 1.45, 19.47], [-4.4, 4.37, 21.57], [-5.87, 5.85, 21.56], [-4.41, 1.45, 21.57], [-5.87, 2.91, 21.58], [-5.87, 5.85, 23.65], [-4.48, 1.38, 23.67], [-5.87, 2.92, 23.8], [-4.34, 4.3, 23.67], [-2.93, 5.84, 36.3], [-5.87, 2.91, 36.3], [-3.93, 3.91, 35.68], [-1.93, 1.91, 35.68], [-1.0, 4.85, 35.68], [-4.87, 0.98, 35.68], [-5.87, 2.91, 34.48], [-2.93, 5.84, 34.48], [-0.98, 0.96, 33.27], [-4.89, 4.86, 33.27], [-3.92, 1.93, 33.27], [-1.95, 3.89, 33.27], [-2.93, 5.84, 32.05], [-5.87, 2.91, 32.05], [-3.9, 3.89, 30.87], [-1.97, 1.93, 30.87], [-0.98, 4.88, 30.87], [-4.89, 0.94, 30.87], [-5.87, 2.91, 29.72], [-2.93, 5.84, 29.49], [-0.94, 0.98, 28.47], [-4.93, 4.84, 28.47], [-3.94, 1.97, 28.47], [-1.93, 3.85, 28.47], [-2.93, 5.84, 27.49], [-5.87, 2.91, 27.16], [-3.99, 4.08, 26.06], [-1.86, 1.74, 26.05], [-1.18, 4.78, 26.05], [-4.69, 1.04, 26.05]], "relaxed_positions_A": [[-2.94, 5.84, 6.91], [-1.47, 1.44, 6.9], [-2.94, 2.91, 6.92], [-1.47, 4.37, 6.9], [-1.47, 1.44, 9.01], [-2.94, 2.91, 9.03], [-1.47, 4.37, 9.01], [-2.94, 5.84, 9.03], [-2.94, 2.91, 11.11], [-1.47, 4.37, 11.13], [-2.94, 5.84, 11.11], [-1.47, 1.44, 11.13], [-1.47, 4.37, 13.22], [-2.94, 5.84, 13.22], [-1.47, 1.44, 13.22], [-2.94, 2.91, 13.22], [-2.94, 5.84, 15.3], [-1.47, 1.45, 15.3], [-2.94, 2.91, 15.3], [-1.47, 4.38, 15.3], [-1.47, 1.45, 17.37], [-2.94, 2.92, 17.37], [-1.47, 4.38, 17.37], [-2.94, 5.85, 17.37], [-2.94, 2.92, 19.46], [-1.47, 4.38, 19.47], [-2.94, 5.85, 19.47], [-1.47, 1.45, 19.47], [-1.46, 4.39, 21.55], [-2.93, 5.86, 21.52], [-1.47, 1.46, 21.55], [-2.93, 2.92, 21.54], [-2.93, 5.85, 23.98], [-1.57, 1.57, 23.74], [-2.93, 2.92, 23.61], [-1.36, 4.5, 23.74], [-0.0, 5.84, 6.91], [-4.41, 1.44, 6.9], [-0.0, 2.91, 6.92], [-4.41, 4.37, 6.9], [-4.41, 1.44, 9.01], [-0.0, 2.91, 9.03], [-4.41, 4.37, 9.01], [-0.0, 5.84, 9.03], [-0.0, 2.91, 11.11], [-4.41, 4.37, 11.13], [-0.0, 5.84, 11.11], [-4.41, 1.44, 11.13], [-4.4, 4.37, 13.22], [-5.87, 5.84, 13.22], [-4.4, 1.44, 13.22], [-5.87, 2.91, 13.22], [-5.87, 5.84, 15.3], [-4.4, 1.45, 15.3], [-5.87, 2.91, 15.3], [-4.4, 4.38, 15.3], [-4.4, 1.45, 17.37], [-5.87, 2.92, 17.37], [-4.4, 4.38, 17.37], [-5.87, 5.85, 17.37], [-5.87, 2.92, 19.47], [-4.4, 4.39, 19.47], [-5.87, 5.85, 19.46], [-4.4, 1.45, 19.47], [-4.4, 4.38, 21.55], [-5.87, 5.85, 21.54], [-4.41, 1.45, 21.55], [-5.87, 2.92, 21.52], [-5.87, 5.85, 23.61], [-4.51, 1.34, 23.74], [-5.87, 2.92, 23.97], [-4.29, 4.27, 23.74], [-2.93, 5.84, 36.06], [-5.87, 2.92, 36.06], [-3.93, 3.91, 35.44], [-1.93, 1.92, 35.44], [-0.99, 4.85, 35.44], [-4.87, 0.98, 35.45], [-5.87, 2.91, 34.24], [-2.93, 5.85, 34.24], [-0.98, 0.96, 33.03], [-4.89, 4.87, 33.03], [-3.92, 1.94, 33.03], [-1.95, 3.89, 33.03], [-2.93, 5.84, 31.81], [-5.87, 2.91, 31.81], [-3.9, 3.88, 30.64], [-1.96, 1.95, 30.64], [-0.97, 4.88, 30.64], [-4.9, 0.95, 30.64], [-5.87, 2.91, 29.43], [-2.93, 5.85, 29.43], [-0.97, 0.96, 28.24], [-4.89, 4.87, 28.24], [-3.91, 1.94, 28.24], [-1.96, 3.89, 28.24], [-2.93, 5.85, 26.99], [-5.87, 2.92, 26.99], [-3.96, 3.94, 25.8], [-1.9, 1.89, 25.8], [-1.02, 4.82, 25.8], [-4.84, 1.01, 25.8]], "largest_force_eV_per_A": 0.057}, "run_times": ["structure search with the learned potential PET-MAD and D3 (102 atoms): 249 s on 16 vCPUs (AMD EPYC).", "r²SCAN+rVV10 potentials and edges of a bulk crystal in our DFT code (4 atoms): 7 s on 16 vCPUs (AMD EPYC).", "HSE06 band edges of a bulk crystal in our DFT code (4 atoms): 9 s on 16 vCPUs (AMD EPYC).", "r²SCAN+rVV10 relaxation of a slab in our DFT code, 8 runs (30 to 102 atoms): 41 to 2,308 s each on 16 vCPUs (AMD EPYC, Intel Xeon).", "r²SCAN+rVV10 single point of a slab in our DFT code, 3 runs (102 atoms): 219 to 480 s each on 60 vCPUs (AMD EPYC, Intel Xeon).", "r²SCAN+rVV10 single point of a slab in our DFT code, 4 runs (30 to 72 atoms): 27 to 220 s each on 16 vCPUs (AMD EPYC)."]}